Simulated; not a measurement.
{"formula": "NaB13C2", "space_group": "Imma", "property": "band gap", "method": {"name": "HSE06, without phonons or spin–orbit coupling, but for the values that name the coupling", "program": "dft", "known_error": "In our tests on 150 semiconductors to which it gave 1 to 4 eV, HSE06 missed the measured gap by 0.3 eV on average, and was up to about 1 eV too narrow in ionic ones."}, "notes": ["HSE06's band edges were sought on its k-mesh, at points where the ground state's bands lie at or near their edges, and where its own levels pointed to a narrower gap. So a place that symmetry doesn't fix is usually taken from those bands, and is only rough.", "Coordinates of k are in the reciprocal axes of the conventional cell."], "values": {"band_gap_eV": 3.38, "gap_type": "indirect", "valence_top_at": "zone-boundary point k = (0, 1, 0)", "conduction_bottom_at": "near k = (0.16, 0, 0.1)", "least_direct_gap_eV": 3.68, "least_direct_gap_at": "Γ", "band_gap_with_spin_orbit_eV": 3.38}, "structure": {"cell": {"a": 5.66, "b": 10.917, "c": 8.07}, "sites": [["Na", "4e", 0, 0.25, 0.1592], ["B", "4e", 0, 0.25, 0.8551], ["B", "8h", 0, 0.0744, 0.6756], ["B", "8h", 0, 0.1661, 0.4855], ["B", "16j", 0.1608, 0.0664, 0.3407], ["B", "16j", 0.2465, 0.0717, 0.9487], ["C", "8h", 0, 0.1205, 0.8686]], "relaxed_in": "r²SCAN", "starting_structure": "a guess, made by putting other elements into another crystal's structure, and relaxing or resizing it with learned potentials"}, "ground_state": {"method": "r²SCAN", "program": "dft", "energy_above_hull_meV_per_atom": 0, "band_gap_eV": 2.75, "magnetic_order": "none"}, "notes_on_the_results": {"notes": ["Spin–orbit coupling doesn't change the gap in r²SCAN on this structure, and so is taken not to change HSE06's."]}, "run_times": {"this_property": ["HSE06 single point with band energies (32 atoms, 45 k-points, bands at 5 k-points): 16 s on 16 vCPUs (AMD EPYC).", "r²SCAN+SOC single point with band energies (32 atoms, 45 k-points, with a search for the band edges over many further k-points): 17 s on 16 vCPUs (AMD EPYC).", "Together these used 8.8 vCPU-minutes.", "Of these, the runs added for a study of the band edges with spin–orbit coupling (methods run: r²SCAN+SOC) used 4.5 vCPU-minutes.", "A calculation may also rest on runs that weren't added for it."]}}